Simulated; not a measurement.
{"formula": "Sr4RhBr3", "space_group": "P2/c", "property": "orbital make-up of the electronic states", "method": {"name": "r²SCAN+rVV10, with Löwdin's projections of the states", "program": "our DFT code", "known_error": "In our tests on 61 crystals, our DFT code and VASP agreed within 0.05 eV on a centre and 1 point on a share nine times in ten, but another choice of orbitals often changes a share by 10 to 60% of itself, and typically moves a centre by 0.1 eV, or by 0.3 for an early metal's d and 0.7 for a metal's p."}, "notes": ["Our DFT code projects the states on free atoms' orbitals, made orthogonal by Löwdin's method, and our own script averages over energy, so counts and shares are approximate.", "A shell's centre is the mean energy of the middle 80% of its filled states, over all its element's atoms, and its marks are the means around their 10% and 90% points. Its count includes its share of the bonds, so a formally empty shell has one too.", "Energies are from the Fermi level, and states are counted down to −12 eV, or −17 for Br 4p. A shell may have gaps between its marks, so its centre is a mean and needn't be a level. Weight in a distant band can pull a mark far out, and the centre too.", "Densities of states are of both spins, and are converged to about 5%, except beside narrow peaks and in dips. Those at the Fermi level are averaged over about 0.1 eV, so beside a steep edge they take in its tail.", "The rest of the states lies in shells that aren't named, such as most elements' outer s, or in no orbital, as between the atoms. Most metals' empty p shells aren't projected on, so their neighbours' counts and shares take in part of that weight.", "The empty d shell of Sr is projected on for the shares, and not for the counts.", "The d shell of Sr is wide enough to take in part of the neighbours' states, so its weight at the Fermi level can be too high.", "These states are calculated without spin–orbit coupling, which would split Br 4p."], "structure": {"cell": {"a": 7.943, "b": 9.281, "c": 7.577, "beta": 108.62}, "sites": [["Sr", "4g", 0.2164, 0.1008, 0.4924], ["Sr", "4g", 0.2232, 0.3383, 0.9628], ["Rh", "2e", 0, 0.8818, 0.25], ["Br", "2e", 0, 0.3967, 0.25], ["Br", "2f", 0.5, 0.1472, 0.25], ["Br", "2f", 0.5, 0.5787, 0.25]], "relaxed_in": "r²SCAN+rVV10", "starting_structure": "a guess, made by putting other elements into a known structure and scaling its cell"}, "values": {"filled_shells": {"Rh 4d": {"electrons_per_atom": 9.1, "centre_eV": -1.96, "lower_mark_eV": -2.3, "upper_mark_eV": -1.7}, "Br 4p": {"electrons_per_atom": 5.7, "centre_eV": -6.2, "lower_mark_eV": -6.8, "upper_mark_eV": -5.6}}, "states_at_the_fermi_level_per_eV_per_atom": 0.22, "mean_states_per_eV_per_atom_in_ranges_from_the_fermi_level": {"−1.5 to 0 eV": 0.17, "−0.3 to 0 eV": 0.55, "0 to 0.3 eV": 0.41, "0 to 1.5 eV": 0.61}, "shares_at_the_fermi_level_percent": {"Sr 4d": 60, "Br 4p": 5, "Rh 4d": 2, "the rest": 33}, "states_at_the_fermi_level_per_eV_per_atom_of_its_element": {"Sr 4d": 0.26, "Rh 4d": 0.029, "Br 4p": 0.027}}, "ground_state": {"method": "r²SCAN+rVV10", "program": "our DFT code", "energy_above_hull_meV_per_atom": 50, "magnetic_order": "none"}, "notes_on_the_results": {"notes": ["Within 1.5 eV of the Fermi level the density of states, per eV and atom and averaged over about 0.1 eV, is highest (1.01) at +1.40 eV. Unaveraged, it is under 0.002, as in a gap or a very light band, from about −1.43 to −0.73 eV."]}, "run_times": {"this_property": ["Our DFT code, r²SCAN+rVV10 single point with density of states, 2 runs (16 atoms, 100 k-points, 567-point k-mesh for the density of states): 81 s to 1.9 min each on 16 vCPUs (Intel Xeon).", "Of these, the runs added for the analysis of the shells (methods run: r²SCAN+rVV10) used 22 vCPU-minutes.", "Of these, the runs added for the analysis of the Fermi level (methods run: r²SCAN+rVV10) used 30 vCPU-minutes.", "A calculation may also rest on runs that weren't added for it."]}}